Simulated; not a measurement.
{"formula": "Sr3Lu2O6", "space_group": "I4/mmm", "property": "effective masses", "method": {"name": "r²SCAN without spin–orbit coupling or phonons, as the bare bands' conductivity masses, averaged over each edge's carriers at 300 K", "program": "The DFT code and BoltzTraP2 26.3.1", "known_error": "In our tests against HSE06 with spin–orbit coupling, r²SCAN's mean masses were 8% off for the electrons of 12 semiconductors and 13% off for the holes of nine, which were mostly too light."}, "notes": ["A carrier's mass is the harmonic mean over directions.", "The distance to the next band is the least at one k-point, among the states within 0.1 eV of the edge.", "r²SCAN puts lutetium's filled 4f level too high, so it may form the valence top here or mix into it, where a real crystal's doesn't.", "Values are capped at 50 mₑ. A heavier mass is only rough, and the interpolation's noise can make it far too light.", "Coordinates of k are in the reciprocal axes of the conventional cell.", "The remaining notes are on the crystal's structure and ground state.", "The gap in r²SCAN is typically 20 to 30% too narrow, by our tests."], "caution": "Some of these results are doubtful; see the notes after them.", "structure": {"cell": {"a": 4.215, "c": 20.238}, "sites": [["Sr", "2a", 0, 0, 0], ["Sr", "4e", 0, 0, 0.1819], ["Lu", "4e", 0, 0, 0.3996], ["O", "4e", 0, 0, 0.2982], ["O", "8g", 0, 0.5, 0.0806]], "relaxed_in": "r²SCAN", "starting_structure": "a guess, made by putting other elements into a structure that a learned potential had relaxed, and scaling its cell"}, "values": {"electron_mass_mₑ": 0.43, "electron_masses_by_direction_mₑ": {"in the ab plane": 0.42, "along c": 0.45}, "electron_density_of_states_mass_mₑ": 0.42, "effective_density_of_conduction_states_at_300_K_per_cm3": 6.8e+18, "conduction_bottom_at": "Γ", "distance_to_the_next_conduction_band_eV": 1.13, "hole_mass_mₑ": 2.0, "hole_masses_by_direction_mₑ": {"in the ab plane": 1.4, "along c": "over 50"}, "hole_density_of_states_mass_mₑ": 5.9, "effective_density_of_valence_states_at_300_K_per_cm3": 3.6e+20, "valence_top_at": "zone-boundary point k = (0, 0, 1)", "distance_to_the_next_valence_band_eV": 0.0}, "ground_state": {"method": "r²SCAN", "program": "dft", "energy_above_hull_meV_per_atom": 125, "magnetic_order": "none"}, "notes_on_the_results": {"notes": ["Holes, whose edge lies at the zone-boundary point k = (0, 0, 1): 1.36 mₑ in the ab plane and 130 along c, with a harmonic mean of 2.03. Their density-of-states mass, with all bands and valleys, is 5.86 mₑ. Two bands meet at the edge.", "HSE06 puts the valence top at zone-boundary point k = (0.5, 0.5, 0), so the holes' masses may differ from these."]}, "run_times": {"this_property": ["r²SCAN single point with band energies, 3 runs (11 atoms, 64 k-points): from 6 s (bands at 1 k-point) to 12 s (bands at 50 k-points) on 4 vCPUs (AMD EPYC), summing to 27 s.", "r²SCAN single point with band energies, 4 runs (11 atoms, 64 k-points): from 9 s (bands at 228 k-points) to 15 s (bands at 320 k-points) on 16 vCPUs (AMD EPYC), summing to 47 s.", "BoltzTraP2, band interpolation and Boltzmann transport (11 atoms, 5 bands, 411 irreducible k-points): 15 s on 4 vCPUs (Intel Xeon).", "Together these used 15 vCPU-minutes."]}}